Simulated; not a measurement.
{"material": "Pnma LaYO₃(110) on P6₃/mmc MoTe₂(0001)", "family": "junctions of semiconductors and insulators", "design": {"substrate": "MoTe2", "film": "LaYO3", "fit": 1}, "method": "One abrupt interface between two stoichiometric slabs in vacuum, at 0 K, with the film strained to the substrate. Indices are on the axes of each space group's standard setting. Each crystal was relaxed beforehand in r²SCAN+rVV10 in VASP. The learned potential PET-MAD ranked its faces and endings, and with D3 chose the arrangement, and but for magnetic metals and some other magnets set the film's thinning and inner displacements and each slab's far face, which DFT holds as they are. r²SCAN+rVV10 in our DFT code (PAW, 480 eV, dipole correction) relaxed up to 6 Å on each side of the interface, and the same atoms of each slab alone, for up to three pairs of endings. The values are those of the pair with the highest work of separation less the cost of its two cuts, which is the potential's less what the bare slabs gain in DFT. Band edges are those of the unstrained bulk crystals in HSE06, plus any spin–orbit shift from r²SCAN in VASP, lined up by the atoms' potentials in each slab's middle, and followed to the interface along any field there.", "check_against_measurements": {"summary": "The valence offsets were compared with published measurements on 103 pairs, whatever face was measured, and the conduction offsets on 40, many of them derived from measured gaps. They were 0.91 and 0.93 eV off (root mean square). Half of the valence offsets were within 0.38 eV, but 19 missed by over 1 eV, and the worst by 3.9 eV. Sorted afterwards, those with a face that is said to be made neutral by a partly filled plane, or with a warning of a field, did no better than predicting no change, and those with a gap of over 6 eV were about 1.2 eV off. The work and the dipole are unchecked. About a fifth of the library was added after this comparison: most of its magnets, ordered alloys and semimetals, every crystal of over 24 atoms, and those with Pr, Nd or a noble gas.", "properties": {"valence offset": {"bar": "missed, with a mean error in a change of 0.92 eV, against a bar of 0.35 and 1.76 for predicting no change", "least_change_taken_as_resolved": "0.95 eV"}, "conduction offset": {"bar": "missed, with a mean error in a change of 0.70 eV, against a bar of 0.35 and 1.42 for predicting no change", "least_change_taken_as_resolved": "0.95 eV"}}}, "warnings": ["Nothing tests how far the two crystals would react in time, or whether this interface could be grown. Other faces, endings or oxygen contents can give very different values."], "caution": "Some of these results are doubtful; see the notes after them.", "substrate": {"formula": "MoTe2", "space_group": "P6_3/mmc", "lattice_lengths_A": [3.546, 3.546, 14.239], "face": "(0001)", "cells_in_the_ending": 1, "outer_planes_before_relaxing": "Te, Mo at 1.8 Å", "on_the_relaxed_bare_face": "each element's outermost atom lies at a depth of 0.0 Å for Te and 1.8 Å for Mo", "hse06_gap_eV": 1.21, "r2scan_rvv10_gap_without_spin_orbit_coupling_eV": 0.9, "spin_orbit_coupling_included": true, "bare_ionisation_energy_eV": 5.14, "bare_electron_affinity_eV": 3.93}, "film": {"formula": "LaYO3", "space_group": "Pnma", "lattice_lengths_A": [6.075, 8.487, 5.868], "face": "(110)", "cells_in_the_ending": 1, "outer_planes_before_relaxing": "La, O₂ at 0.4 Å, O at 0.9 Å, Y₂ at 1.5 Å (the cut goes through a plane of LaO₃, and leaves it partly filled, with O₂)", "on_the_relaxed_bare_face": "each element's outermost atom lies at a depth of 0.0 Å for La, 0.2 Å for O and 1.2 Å for Y", "note": "The lattice lengths are the unstrained crystal's, and the bare levels the strained film's.", "hse06_gap_eV": 6.36, "r2scan_rvv10_gap_without_spin_orbit_coupling_eV": 4.99, "spin_orbit_coupling_included": true, "bare_ionisation_energy_eV": 5.4, "bare_electron_affinity_eV": -0.96}, "fit": "1 cell of LaYO₃(110) on 6 of MoTe₂(0001), with [001] along [1-100], in 65.3 Å² and 152 atoms; the film is strained by +4.7% and +1.9% in the plane and −2.2% along its normal", "values": {"valence_offset_eV": -1.04, "conduction_offset_eV": 4.11, "work_of_separation_J_per_m2": 0.35, "shortest_distance_across_A": 3.32, "interface_dipole_eV": -0.78, "alignment": "straddling (type I), with the lower conduction edge in MoTe₂ and the higher valence edge in MoTe₂"}, "standard_errors": {}, "definitions": {"valence_offset_eV": "The film's valence edge less the substrate's.", "conduction_offset_eV": "The film's conduction edge less the substrate's.", "work_of_separation_J_per_m2": "The energy to part the interface into two relaxed slabs, with the film still strained.", "shortest_distance_across_A": "The shortest distance between an atom of the substrate and one of the film.", "interface_dipole_eV": "How far joining raises the film's levels against the substrate's, from where a common vacuum level puts them."}, "search": ["the learned potential PET-MAD, with D3's dispersion, relaxed 32 placings, and has a work of separation of 0.49 J/m² for this one", "MoTe₂ ends, before relaxing and in one cell of its face, in Te, Mo at 1.8 Å", "LaYO₃ ends, before relaxing and in one cell of its face, in La, O₂ at 0.4 Å, O at 0.9 Å, Y₂ at 1.5 Å (the cut goes through a plane of LaO₃, and leaves it partly filled, with O₂)"], "other_endings": [], "bonding": "shortest distance across 3.32 Å (O–Te, the film's atom first); contacts within 1.17 times their covalent radii and 0.7 Å of both atoms' shortest: La–Te 4.6 per nm² at 3.38–3.54 Å", "structure": {"cell_A": [[0.0, 6.142, 0.0], [-10.637, 0.0, 0.0], [0.0, 0.0, 60.48]], "symbols": "Te Mo Te Te Mo Te Te Mo Te Te Mo Te Te Mo Te Te Mo Te Te Mo Te Te Mo Te Te Mo Te Te Mo Te Te Mo Te Te Mo Te Te Mo Te Te Mo Te Te Mo Te Te Mo Te Te Mo Te Te Mo Te Te Mo Te Te Mo Te Te Mo Te Te Mo Te Te Mo Te Te Mo Te La O O O Y Y O O La O O La O O Y Y O O La O O La O O Y Y O O La O O La O O Y Y O O La O O La O O Y Y O O La O O La O O Y Y O O La O O La O O Y Y O O La O O La O O Y Y O O O La", "substrate_atoms": 72, "positions_from_the_learned_potential_A": [[-5.32, 1.02, 6.98], [-7.1, 2.05, 8.77], [-5.32, 1.02, 10.56], [-7.09, 2.05, 14.04], [-5.32, 1.02, 15.83], [-7.09, 2.05, 17.63], [-5.32, 1.02, 21.16], [-7.09, 2.05, 22.95], [-5.32, 1.02, 24.75], [-7.07, 2.07, 28.23], [-5.28, 1.08, 30.0], [-7.03, 2.07, 31.85], [-7.1, 4.09, 6.98], [-8.87, 5.12, 8.77], [-7.1, 4.09, 10.56], [-8.86, 5.12, 14.04], [-7.09, 4.09, 15.83], [-8.86, 5.12, 17.63], [-7.09, 4.09, 21.16], [-8.86, 5.12, 22.95], [-7.09, 4.09, 24.75], [-8.83, 5.14, 28.25], [-7.07, 4.1, 30.04], [-8.82, 5.13, 31.85], [-1.78, 1.02, 6.98], [-3.55, 2.05, 8.77], [-1.78, 1.02, 10.56], [-3.55, 2.05, 14.04], [-1.77, 1.02, 15.83], [-3.55, 2.05, 17.63], [-1.77, 1.02, 21.16], [-3.55, 2.05, 22.95], [-1.77, 1.02, 24.75], [-3.49, 2.07, 28.22], [-1.72, 1.07, 30.04], [-3.51, 2.06, 31.79], [-3.55, 4.09, 6.98], [-5.33, 5.12, 8.77], [-3.55, 4.09, 10.56], [-5.32, 5.12, 14.04], [-3.55, 4.09, 15.83], [-5.32, 5.12, 17.63], [-3.55, 4.09, 21.16], [-5.32, 5.12, 22.95], [-3.55, 4.09, 24.75], [-5.29, 5.14, 28.23], [-3.49, 4.11, 30.01], [-5.29, 5.16, 31.74], [-8.87, 1.02, 6.98], [-0.01, 2.05, 8.77], [-8.87, 1.02, 10.56], [0.0, 2.05, 14.04], [-8.86, 1.02, 15.83], [0.0, 2.05, 17.63], [-8.86, 1.02, 21.16], [0.0, 2.05, 22.95], [-8.86, 1.02, 24.75], [-10.58, 2.07, 28.25], [-8.81, 1.04, 30.06], [-10.59, 2.07, 31.85], [-0.0, 4.09, 6.98], [-1.78, 5.12, 8.77], [-0.01, 4.09, 10.56], [-1.77, 5.12, 14.04], [0.0, 4.09, 15.83], [-1.77, 5.12, 17.63], [0.0, 4.09, 21.16], [-1.77, 5.12, 22.95], [0.0, 4.09, 24.75], [-1.71, 5.15, 28.24], [-10.58, 4.1, 30.05], [-1.72, 5.15, 31.8], [-4.99, 1.07, 53.5], [-7.01, 0.02, 53.26], [-5.31, 3.25, 53.14], [-2.79, 1.85, 52.86], [-3.35, 3.87, 52.21], [-8.62, 0.97, 52.18], [-4.57, 5.86, 51.71], [-1.55, 4.87, 51.36], [-6.65, 4.35, 51.47], [-10.28, 2.01, 51.09], [-8.86, 5.38, 50.99], [-1.83, 0.96, 50.95], [-7.18, 1.89, 50.89], [-4.06, 2.94, 50.44], [-5.23, 1.05, 49.85], [-10.52, 4.04, 50.06], [-6.35, 5.33, 49.34], [-3.26, 0.28, 49.0], [-8.74, 0.97, 48.9], [-1.44, 2.96, 48.74], [-0.15, 5.94, 48.68], [-3.53, 4.08, 48.48], [-9.01, 3.32, 48.43], [-5.81, 2.27, 48.11], [-7.02, 4.12, 47.52], [-1.7, 1.05, 47.53], [-8.21, 5.98, 46.94], [-5.04, 4.92, 46.61], [-10.43, 4.19, 46.53], [-3.28, 2.22, 46.36], [-1.91, 5.3, 46.27], [-5.38, 1.12, 46.1], [-0.16, 1.84, 46.02], [-7.63, 2.92, 45.7], [-8.82, 1.05, 45.11], [-3.5, 4.12, 45.11], [-10.0, 5.32, 44.52], [-6.84, 0.25, 44.2], [-1.61, 0.97, 44.12], [-5.08, 2.94, 43.95], [-3.72, 6.02, 43.87], [-7.2, 4.04, 43.69], [-1.96, 3.32, 43.61], [-9.42, 2.27, 43.29], [-10.62, 4.12, 42.7], [-5.3, 1.05, 42.7], [-1.18, 5.98, 42.11], [-8.64, 4.92, 41.79], [-3.4, 4.19, 41.7], [-6.88, 2.22, 41.53], [-5.52, 5.3, 41.44], [-8.98, 1.12, 41.27], [-3.76, 1.84, 41.19], [-0.6, 2.92, 40.87], [-1.78, 1.05, 40.28], [-7.1, 4.12, 40.28], [-2.92, 5.3, 39.74], [-10.44, 0.24, 39.37], [-5.31, 1.03, 39.3], [-8.67, 2.85, 39.18], [-7.37, 6.04, 39.1], [-0.08, 4.0, 38.86], [-5.53, 3.37, 38.85], [-2.36, 2.31, 38.5], [-3.55, 4.12, 37.99], [-8.93, 0.96, 37.75], [-4.74, 6.0, 37.38], [-1.67, 4.91, 36.79], [-6.96, 4.05, 36.88], [-10.52, 2.33, 36.81], [-9.19, 5.07, 36.75], [-2.12, 1.27, 36.35], [-7.22, 1.79, 36.53], [-4.26, 2.75, 36.22], [-5.46, 0.84, 35.57], [-0.13, 4.0, 35.53], [-6.02, 4.92, 35.03], [-3.49, 0.25, 34.72], [-1.76, 2.93, 34.64], [-3.73, 4.18, 34.51]], "relaxed_positions_A": [[-5.32, 1.02, 6.98], [-7.1, 2.05, 8.77], [-5.32, 1.02, 10.56], [-7.09, 2.05, 14.04], [-5.32, 1.02, 15.83], [-7.09, 2.05, 17.63], [-5.32, 1.02, 21.16], [-7.09, 2.05, 22.95], [-5.32, 1.02, 24.75], [-7.06, 2.07, 28.24], [-5.27, 1.08, 30.02], [-7.03, 2.08, 31.85], [-7.1, 4.09, 6.98], [-8.87, 5.12, 8.77], [-7.1, 4.09, 10.56], [-8.86, 5.12, 14.04], [-7.09, 4.09, 15.83], [-8.86, 5.12, 17.63], [-7.09, 4.09, 21.16], [-8.86, 5.12, 22.95], [-7.09, 4.09, 24.75], [-8.83, 5.15, 28.25], [-7.07, 4.11, 30.04], [-8.82, 5.14, 31.86], [-1.78, 1.02, 6.98], [-3.55, 2.05, 8.77], [-1.78, 1.02, 10.56], [-3.55, 2.05, 14.04], [-1.77, 1.02, 15.83], [-3.55, 2.05, 17.63], [-1.77, 1.02, 21.16], [-3.55, 2.05, 22.95], [-1.77, 1.02, 24.75], [-3.49, 2.08, 28.23], [-1.72, 1.07, 30.05], [-3.51, 2.07, 31.83], [-3.55, 4.09, 6.98], [-5.33, 5.12, 8.77], [-3.55, 4.09, 10.56], [-5.32, 5.12, 14.04], [-3.55, 4.09, 15.83], [-5.32, 5.12, 17.63], [-3.55, 4.09, 21.16], [-5.32, 5.12, 22.95], [-3.55, 4.09, 24.75], [-5.28, 5.14, 28.24], [-3.49, 4.12, 30.02], [-5.29, 5.16, 31.76], [-8.87, 1.02, 6.98], [-0.01, 2.05, 8.77], [-8.87, 1.02, 10.56], [0.0, 2.05, 14.04], [-8.86, 1.02, 15.83], [0.0, 2.05, 17.63], [-8.86, 1.02, 21.16], [0.0, 2.05, 22.95], [-8.86, 1.02, 24.75], [-10.58, 2.07, 28.26], [-8.81, 1.04, 30.06], [-10.58, 2.07, 31.86], [-0.0, 4.09, 6.98], [-1.78, 5.12, 8.77], [-0.01, 4.09, 10.56], [-1.77, 5.12, 14.04], [0.0, 4.09, 15.83], [-1.77, 5.12, 17.63], [0.0, 4.09, 21.16], [-1.77, 5.12, 22.95], [0.0, 4.09, 24.75], [-1.71, 5.16, 28.26], [-10.58, 4.12, 30.05], [-1.71, 5.16, 31.82], [-5.0, 1.05, 53.53], [-7.03, -0.0, 53.28], [-5.33, 3.23, 53.16], [-2.8, 1.82, 52.89], [-3.36, 3.85, 52.23], [-8.63, 0.94, 52.2], [-4.58, 5.84, 51.73], [-1.57, 4.84, 51.38], [-6.67, 4.32, 51.5], [-10.29, 1.99, 51.11], [-8.88, 5.36, 51.02], [-1.84, 0.94, 50.97], [-7.19, 1.87, 50.91], [-4.08, 2.92, 50.46], [-5.24, 1.03, 49.87], [-10.53, 4.02, 50.09], [-6.36, 5.3, 49.36], [-3.27, 0.25, 49.02], [-8.76, 0.94, 48.92], [-1.46, 2.94, 48.76], [-0.16, 5.91, 48.7], [-3.54, 4.05, 48.5], [-9.03, 3.3, 48.45], [-5.83, 2.24, 48.14], [-7.03, 4.1, 47.55], [-1.71, 1.02, 47.55], [-8.23, 5.95, 46.96], [-5.05, 4.89, 46.64], [-10.45, 4.17, 46.55], [-3.29, 2.19, 46.38], [-1.93, 5.28, 46.29], [-5.39, 1.1, 46.13], [-0.17, 1.82, 46.04], [-7.64, 2.9, 45.72], [-8.83, 1.02, 45.14], [-3.51, 4.09, 45.13], [-10.02, 5.29, 44.54], [-6.85, 0.23, 44.23], [-1.62, 0.95, 44.14], [-5.09, 2.91, 43.97], [-3.73, 6.0, 43.89], [-7.21, 4.02, 43.72], [-1.97, 3.3, 43.63], [-9.43, 2.24, 43.31], [-10.63, 4.1, 42.72], [-5.31, 1.02, 42.72], [-1.19, 5.95, 42.13], [-8.66, 4.89, 41.81], [-3.41, 4.17, 41.72], [-6.9, 2.19, 41.55], [-5.53, 5.28, 41.46], [-9.0, 1.1, 41.3], [-3.77, 1.82, 41.21], [-0.61, 2.9, 40.89], [-1.79, 1.02, 40.31], [-7.11, 4.09, 40.31], [-2.92, 5.29, 39.74], [-10.47, 0.22, 39.37], [-5.31, 0.99, 39.34], [-8.67, 2.83, 39.17], [-7.38, 5.98, 39.07], [-0.09, 3.99, 38.92], [-5.54, 3.34, 38.88], [-2.39, 2.29, 38.52], [-3.59, 4.1, 38.03], [-8.96, 0.95, 37.76], [-4.72, 5.98, 37.37], [-1.78, 4.89, 36.69], [-7.0, 4.04, 36.92], [-10.57, 2.31, 36.84], [-9.22, 5.06, 36.76], [-2.16, 1.25, 36.38], [-7.28, 1.79, 36.51], [-4.26, 2.73, 36.25], [-5.5, 0.83, 35.61], [-0.15, 3.98, 35.58], [-6.05, 4.93, 35.04], [-3.54, 0.31, 34.65], [-1.72, 2.94, 34.54], [-3.7, 4.21, 34.59]], "largest_force_eV_per_A": 0.054}, "notes_on_the_results": {"warnings": ["In the slab of LaYO₃, the elements' potentials have shifted from the bulk's by amounts that differ by 0.30 eV, and their mean places its edges.", "LaYO₃'s bare levels, and so the dipole, are those of its partly filled plane, and may be far from a real surface's. So may the line-up, where the crystals hardly bond."]}, "run_times": ["structure search with the learned potential PET-MAD and D3 (152 atoms): 254 s on 16 vCPUs (AMD EPYC).", "r²SCAN+rVV10 potentials and edges of a bulk crystal in our DFT code, 2 runs (6 to 20 atoms): 4 to 8 s each on 16 vCPUs (AMD EPYC).", "HSE06 band edges of a bulk crystal in our DFT code (6 atoms): 31 s on 16 vCPUs (Intel Xeon).", "HSE06 band edges of a bulk crystal in our DFT code (20 atoms): 29 s on 60 vCPUs (AMD EPYC).", "r²SCAN+rVV10 relaxation of a slab in our DFT code, 3 runs (72 to 152 atoms): 51 to 1,366 s each on 16 vCPUs (AMD EPYC).", "r²SCAN+rVV10 single point of a slab in our DFT code, 3 runs (72 to 152 atoms): 36 to 366 s each on 16 vCPUs (AMD EPYC)."]}